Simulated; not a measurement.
{"material": "P6₃/mmc MoS₂(0001) on Pm-3m SrTiO₃(100)", "family": "junctions of semiconductors and insulators", "design": {"substrate": "SrTiO3", "film": "MoS2", "fit": 1}, "method": "One abrupt interface between two stoichiometric slabs in vacuum, at 0 K, with the film strained to the substrate. Indices are on the axes of each space group's standard setting. Each crystal was relaxed beforehand in r²SCAN+rVV10 in VASP. The learned potential PET-MAD ranked its faces and endings, and with D3 chose the arrangement, and but for magnetic metals and some other magnets set the film's thinning and inner displacements and each slab's far face, which DFT holds as they are. r²SCAN+rVV10 in our DFT code (PAW, 480 eV, dipole correction) relaxed up to 6 Å on each side of the interface, and the same atoms of each slab alone, for up to three pairs of endings. The values are those of the pair with the highest work of separation less the cost of its two cuts, which is the potential's less what the bare slabs gain in DFT. Band edges are those of the unstrained bulk crystals in HSE06, plus any spin–orbit shift from r²SCAN in VASP, lined up by the atoms' potentials in each slab's middle, and followed to the interface along any field there.", "check_against_measurements": {"summary": "The valence offsets were compared with published measurements on 103 pairs, whatever face was measured, and the conduction offsets on 40, many of them derived from measured gaps. They were 0.91 and 0.93 eV off (root mean square). Half of the valence offsets were within 0.38 eV, but 19 missed by over 1 eV, and the worst by 3.9 eV. Sorted afterwards, those with a face that is said to be made neutral by a partly filled plane, or with a warning of a field, did no better than predicting no change, and those with a gap of over 6 eV were about 1.2 eV off. The work and the dipole are unchecked. About a fifth of the library was added after this comparison: most of its magnets, ordered alloys and semimetals, every crystal of over 24 atoms, and those with Pr, Nd or a noble gas.", "properties": {"valence offset": {"bar": "missed, with a mean error in a change of 0.92 eV, against a bar of 0.35 and 1.76 for predicting no change", "least_change_taken_as_resolved": "0.95 eV"}, "conduction offset": {"bar": "missed, with a mean error in a change of 0.70 eV, against a bar of 0.35 and 1.42 for predicting no change", "least_change_taken_as_resolved": "0.95 eV"}}}, "warnings": ["Nothing tests how far the two crystals would react in time, or whether this interface could be grown. Other faces, endings or oxygen contents can give very different values."], "caution": "Some of these results are doubtful; see the notes after them.", "substrate": {"formula": "SrTiO3", "space_group": "Pm-3m", "lattice_lengths_A": [3.902, 3.902, 3.902], "face": "(100)", "cells_in_the_ending": 1, "outer_planes_before_relaxing": "TiO₂, SrO at 2.0 Å", "on_the_relaxed_bare_face": "each element's outermost atom lies at a depth of 0.0 Å for O, 0.1 Å for Ti and 1.8 Å for Sr", "hse06_gap_eV": 3.34, "r2scan_rvv10_gap_without_spin_orbit_coupling_eV": 2.27, "spin_orbit_coupling_included": true, "bare_ionisation_energy_eV": 7.16, "bare_electron_affinity_eV": 3.82}, "film": {"formula": "MoS2", "space_group": "P6_3/mmc", "lattice_lengths_A": [3.175, 3.175, 12.402], "face": "(0001)", "cells_in_the_ending": 1, "outer_planes_before_relaxing": "S, Mo at 1.6 Å", "on_the_relaxed_bare_face": "each element's outermost atom lies at a depth of 0.0 Å for S and 1.5 Å for Mo", "note": "The lattice lengths are the unstrained crystal's, and the bare levels the strained film's.", "hse06_gap_eV": 1.45, "r2scan_rvv10_gap_without_spin_orbit_coupling_eV": 1.01, "spin_orbit_coupling_included": true, "bare_ionisation_energy_eV": 5.84, "bare_electron_affinity_eV": 4.39}, "fit": "5 cells of MoS₂(0001) on 3 of SrTiO₃(100), with [1-100] along [011], in 45.7 Å² and 135 atoms; the film is strained by +4.3% and +0.4% in the plane and −0.6% along its normal", "values": {"valence_offset_eV": 1.15, "conduction_offset_eV": -0.74, "work_of_separation_J_per_m2": 0.49, "shortest_distance_across_A": 2.83, "interface_dipole_eV": -0.17, "alignment": "straddling (type I), with the lower conduction edge in MoS₂ and the higher valence edge in MoS₂"}, "standard_errors": {}, "definitions": {"valence_offset_eV": "The film's valence edge less the substrate's.", "conduction_offset_eV": "The film's conduction edge less the substrate's.", "work_of_separation_J_per_m2": "The energy to part the interface into two relaxed slabs, with the film still strained.", "shortest_distance_across_A": "The shortest distance between an atom of the substrate and one of the film.", "interface_dipole_eV": "How far joining raises the film's levels against the substrate's, from where a common vacuum level puts them."}, "search": ["the learned potential PET-MAD, with D3's dispersion, relaxed 32 placings of 2 pairs of endings, and has a work of separation of 0.66 J/m² for this one", "SrTiO₃ ends, before relaxing and in one cell of its face, in TiO₂, SrO at 2.0 Å", "MoS₂ ends, before relaxing and in one cell of its face, in S, Mo at 1.6 Å"], "other_endings": ["in the same DFT with SrTiO₃ ending in SrO, TiO₂ at 2.0 Å, which ranks 0.03 J/m² behind: valence offset −0.52 eV, conduction offset −2.41 eV, dipole +0.73 eV and work of separation 0.46 J/m², with a bare ionisation energy of 4.59 eV for SrTiO₃ and S–O nearest across (its joined cell's furthest atom, of Sr, moved 0.18 Å; less sure, for a field in a slab and next to no gap in the joined cell)"], "bonding": "shortest distance across 2.83 Å (S–Ti, the film's atom first); contacts within 1.17 times their covalent radii and 0.7 Å of both atoms' shortest: S–Ti 6.6 per nm² at 2.83–3.05 Å", "structure": {"cell_A": [[3.902, 3.902, 0.0], [-7.804, 3.902, 0.0], [0.0, 0.0, 56.0]], "symbols": "Sr O Ti O O Sr O Ti O O Sr O Ti O O Sr O Ti O O Sr O Ti O O Sr O Ti O O Sr O Ti O O Sr O Ti O O Sr O Ti O O Sr O Ti O O Sr O Ti O O Sr O Ti O O Sr O Ti O O Sr O Ti O O Sr O Ti O O S Mo S S Mo S S Mo S S Mo S S Mo S S Mo S S Mo S S Mo S S Mo S S Mo S S Mo S S Mo S S Mo S S Mo S S Mo S S Mo S S Mo S S Mo S S Mo S S Mo S", "substrate_atoms": 75, "positions_from_the_learned_potential_A": [[-3.9, 3.9, 7.34], [-1.95, 5.85, 7.13], [-1.95, 5.85, 9.03], [-3.9, 5.85, 9.08], [-1.95, 3.9, 9.08], [-3.9, 3.9, 11.09], [-1.95, 5.85, 11.05], [-1.95, 5.85, 12.98], [-3.9, 5.85, 12.98], [-1.95, 3.9, 12.98], [-3.9, 3.9, 14.93], [-1.95, 5.85, 14.93], [-1.95, 5.85, 16.88], [-3.9, 5.85, 16.88], [-1.95, 3.9, 16.88], [-3.9, 3.9, 18.83], [-1.95, 5.85, 18.83], [-1.95, 5.81, 20.78], [-3.9, 5.88, 20.77], [-1.95, 3.92, 20.77], [-3.88, 3.86, 22.81], [-1.95, 5.88, 22.71], [-1.88, 5.78, 24.59], [-3.94, 5.89, 24.6], [-1.98, 3.95, 24.6], [-7.8, 3.9, 7.34], [-5.86, 5.85, 7.13], [1.95, 1.95, 9.03], [-0.0, 1.95, 9.08], [-5.85, 3.9, 9.08], [-7.8, 3.9, 11.09], [-5.85, 5.85, 11.05], [1.95, 1.95, 12.98], [0.0, 1.95, 12.98], [-5.85, 3.9, 12.98], [0.0, 0.0, 14.93], [1.95, 1.95, 14.93], [1.95, 1.95, 16.88], [0.0, 1.95, 16.88], [-5.85, 3.9, 16.88], [0.0, 0.0, 18.83], [1.95, 1.95, 18.83], [-5.86, 5.81, 20.77], [0.0, 1.98, 20.76], [-5.85, 3.93, 20.77], [-3.88, 7.77, 22.82], [1.93, 1.98, 22.72], [-5.78, 5.78, 24.57], [-0.04, 1.99, 24.65], [-5.89, 3.94, 24.62], [0.0, 3.9, 7.34], [-1.95, 1.95, 7.13], [-1.95, 1.95, 9.03], [-0.0, 5.85, 9.08], [1.95, 3.9, 9.08], [0.0, 3.9, 11.09], [-1.95, 1.95, 11.05], [-1.95, 1.95, 12.98], [-3.9, 1.95, 12.98], [1.95, 3.9, 12.98], [0.0, 3.9, 14.93], [-1.95, 1.95, 14.93], [-1.95, 1.95, 16.88], [-3.9, 1.95, 16.88], [1.95, 3.9, 16.88], [0.0, 3.9, 18.83], [-1.95, 1.95, 18.83], [-1.95, 1.91, 20.77], [-3.9, 1.97, 20.77], [1.96, 3.92, 20.77], [0.02, 3.87, 22.82], [-1.95, 1.96, 22.72], [-1.89, 1.88, 24.58], [-3.94, 1.98, 24.62], [1.93, 3.95, 24.64], [-0.11, 5.31, 48.87], [1.7, 4.78, 47.33], [-0.11, 5.31, 45.79], [1.71, 4.78, 42.74], [-0.1, 5.31, 41.21], [1.71, 4.78, 39.67], [-0.11, 5.31, 36.59], [1.71, 4.78, 35.05], [-0.11, 5.31, 33.51], [0.42, 3.51, 30.55], [-1.38, 4.02, 28.99], [0.44, 3.5, 27.48], [-6.36, 3.74, 48.87], [-4.54, 3.22, 47.33], [-6.36, 3.75, 45.79], [-4.53, 3.22, 42.74], [-6.35, 3.75, 41.21], [-4.53, 3.22, 39.67], [-6.35, 3.74, 36.59], [-4.54, 3.22, 35.05], [-6.35, 3.75, 33.51], [-1.9, 5.85, 30.51], [-3.73, 6.38, 29.0], [-1.92, 5.84, 27.46], [-3.23, 4.52, 48.87], [-1.42, 4.0, 47.33], [-3.23, 4.53, 45.79], [-1.41, 4.0, 42.74], [-3.22, 4.53, 41.21], [-1.41, 4.0, 39.67], [-3.23, 4.53, 36.59], [-1.41, 4.0, 35.05], [-3.23, 4.53, 33.51], [-2.7, 2.73, 30.52], [-4.5, 3.25, 28.97], [-2.66, 2.69, 27.47], [-0.89, 2.18, 48.87], [0.92, 1.66, 47.33], [-0.89, 2.19, 45.79], [0.93, 1.66, 42.74], [-0.88, 2.19, 41.21], [0.93, 1.66, 39.67], [-0.89, 2.18, 36.59], [0.93, 1.66, 35.05], [-0.89, 2.18, 33.51], [-0.35, 0.37, 30.56], [1.74, 4.8, 29.02], [-0.34, 0.39, 27.48], [2.23, 2.96, 48.87], [-3.76, 6.34, 47.33], [2.23, 2.97, 45.79], [-3.75, 6.34, 42.74], [2.24, 2.97, 41.21], [-3.75, 6.34, 39.67], [2.23, 2.96, 36.59], [-3.75, 6.34, 35.05], [2.24, 2.96, 33.51], [-5.03, 5.05, 30.53], [0.95, 1.69, 29.02], [-5.06, 5.09, 27.48]], "relaxed_positions_A": [[-3.9, 3.9, 7.34], [-1.95, 5.85, 7.13], [-1.95, 5.85, 9.03], [-3.9, 5.85, 9.08], [-1.95, 3.9, 9.08], [-3.9, 3.9, 11.09], [-1.95, 5.85, 11.05], [-1.95, 5.85, 12.98], [-3.9, 5.85, 12.98], [-1.95, 3.9, 12.98], [-3.9, 3.9, 14.93], [-1.95, 5.85, 14.93], [-1.95, 5.85, 16.88], [-3.9, 5.85, 16.88], [-1.95, 3.9, 16.88], [-3.9, 3.9, 18.83], [-1.95, 5.85, 18.83], [-1.92, 5.83, 20.77], [-3.92, 5.86, 20.78], [-1.97, 3.91, 20.78], [-3.87, 3.88, 22.82], [-1.96, 5.87, 22.72], [-1.89, 5.8, 24.59], [-3.94, 5.89, 24.62], [-1.98, 3.94, 24.63], [-7.8, 3.9, 7.34], [-5.86, 5.85, 7.13], [1.95, 1.95, 9.03], [-0.0, 1.95, 9.08], [-5.85, 3.9, 9.08], [-7.8, 3.9, 11.09], [-5.85, 5.85, 11.05], [1.95, 1.95, 12.98], [0.0, 1.95, 12.98], [-5.85, 3.9, 12.98], [0.0, 0.0, 14.93], [1.95, 1.95, 14.93], [1.95, 1.95, 16.88], [0.0, 1.95, 16.88], [-5.85, 3.9, 16.88], [0.0, 0.0, 18.83], [1.95, 1.95, 18.83], [-5.82, 5.83, 20.76], [-0.01, 1.96, 20.77], [-5.87, 3.92, 20.77], [-3.87, 7.78, 22.82], [1.92, 1.97, 22.73], [-5.79, 5.8, 24.58], [-0.04, 1.99, 24.67], [-5.89, 3.94, 24.63], [0.0, 3.9, 7.34], [-1.95, 1.95, 7.13], [-1.95, 1.95, 9.03], [-0.0, 5.85, 9.08], [1.95, 3.9, 9.08], [0.0, 3.9, 11.09], [-1.95, 1.95, 11.05], [-1.95, 1.95, 12.98], [-3.9, 1.95, 12.98], [1.95, 3.9, 12.98], [0.0, 3.9, 14.93], [-1.95, 1.95, 14.93], [-1.95, 1.95, 16.88], [-3.9, 1.95, 16.88], [1.95, 3.9, 16.88], [0.0, 3.9, 18.83], [-1.95, 1.95, 18.83], [-1.92, 1.93, 20.76], [-3.91, 1.96, 20.77], [1.94, 3.91, 20.77], [0.03, 3.88, 22.83], [-1.96, 1.95, 22.74], [-1.89, 1.9, 24.58], [-3.94, 1.98, 24.63], [1.92, 3.94, 24.67], [-0.15, 5.27, 48.95], [1.67, 4.74, 47.41], [-0.15, 5.27, 45.88], [1.68, 4.74, 42.83], [-0.14, 5.27, 41.29], [1.68, 4.74, 39.76], [-0.14, 5.27, 36.67], [1.67, 4.74, 35.13], [-0.14, 5.27, 33.6], [0.41, 3.5, 30.51], [-1.38, 4.02, 28.96], [0.43, 3.5, 27.44], [-6.39, 3.71, 48.95], [-4.58, 3.18, 47.41], [-6.39, 3.71, 45.88], [-4.57, 3.18, 42.83], [-6.38, 3.71, 41.29], [-4.57, 3.18, 39.76], [-6.38, 3.71, 36.67], [-4.57, 3.18, 35.13], [-6.38, 3.71, 33.6], [-1.91, 5.84, 30.47], [-3.74, 6.37, 28.96], [-1.93, 5.83, 27.42], [-3.27, 4.49, 48.95], [-1.45, 3.96, 47.41], [-3.27, 4.49, 45.88], [-1.44, 3.96, 42.83], [-3.26, 4.49, 41.29], [-1.45, 3.96, 39.76], [-3.26, 4.49, 36.67], [-1.45, 3.96, 35.13], [-3.26, 4.49, 33.6], [-2.71, 2.72, 30.48], [-4.51, 3.25, 28.93], [-2.67, 2.69, 27.43], [-0.93, 2.15, 48.95], [0.89, 1.62, 47.41], [-0.93, 2.15, 45.88], [0.9, 1.62, 42.83], [-0.92, 2.15, 41.29], [0.9, 1.62, 39.76], [-0.92, 2.15, 36.67], [0.89, 1.62, 35.13], [-0.92, 2.15, 33.6], [-0.36, 0.37, 30.51], [1.74, 4.79, 28.98], [-0.36, 0.37, 27.44], [2.2, 2.93, 48.95], [-3.8, 6.3, 47.41], [2.2, 2.93, 45.88], [-3.79, 6.3, 42.83], [2.2, 2.93, 41.29], [-3.79, 6.3, 39.76], [2.2, 2.93, 36.67], [-3.79, 6.3, 35.13], [2.2, 2.93, 33.6], [-5.04, 5.05, 30.49], [0.94, 1.69, 28.98], [-5.06, 5.09, 27.44]], "largest_force_eV_per_A": 0.02}, "notes_on_the_results": {"warnings": ["The joined cell has rearranged, moving an atom of S in MoS₂ by 1.8 Å, and another search could end elsewhere."]}, "run_times": ["structure search with the learned potential PET-MAD and D3 (135 atoms): 205 s on 16 vCPUs (Intel Xeon).", "r²SCAN+rVV10 potentials and edges of a bulk crystal in our DFT code, 2 runs (5 to 6 atoms): 4 to 5 s each on 16 vCPUs (AMD EPYC, Intel Xeon).", "HSE06 band edges of a bulk crystal in our DFT code, 2 runs (5 to 6 atoms): 5 to 6 s each on 16 vCPUs (AMD EPYC, Intel Xeon).", "r²SCAN+rVV10 relaxation of a slab in our DFT code, 5 runs (60 to 135 atoms): 43 to 425 s each on 16 vCPUs (AMD EPYC, Intel Xeon).", "r²SCAN+rVV10 single point of a slab in our DFT code, 5 runs (60 to 135 atoms): 27 to 238 s each on 16 vCPUs (AMD EPYC)."]}